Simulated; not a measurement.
{"formula": "Ba5GaIr2O11", "space_group": "Pnma", "property": "magnetic ground state among collinear orders", "method": {"name": "r²SCAN", "program": "The DFT code, and the DFT code for spin–orbit coupling, in r²SCAN's locally collinear form", "known_error": "On insulators without a U in our tests, it told rightly whether a magnet has a net moment or is an antiferromagnet in 124 of 135, missed measured ordered moments by 0.4 μB on average, and gave an order to 9 of 22 that really have none. Its competing phases and elements may have used any of our builds. Put on one zero, their energies agreed within 0.13 meV per atom in nine of ten, but about one magnetic run in fifty ended in another state."}, "notes": ["The moments are spins alone, and a site's is that within a sphere whose radius is about 0.4 of its atom's shortest bond. That holds only a third to three quarters of a 4d or 5d ion's spin.", "A label such as Ir1 counts that element's sites, in the structure's order.", "The values with spin–orbit coupling rest on a further run, with no atom moved and the spins started along c. All the others leave it out.", "The magnetic orders were compared without spin–orbit coupling, which is strong on Ir, and can change which is lowest."], "caution": "Some of these results are doubtful; see the notes after them.", "structure": {"cell": {"a": 18.866, "b": 5.789, "c": 11.166}, "sites": [["Ba", "4c", 0.026, 0.25, 0.1053], ["Ba", "4c", 0.0754, 0.25, 0.4691], ["Ba", "4c", 0.2489, 0.25, 0.8653], ["Ba", "4c", 0.3293, 0.25, 0.5403], ["Ba", "4c", 0.362, 0.25, 0.1841], ["Ga", "4c", 0.1891, 0.25, 0.233], ["Ir", "4c", 0.063, 0.25, 0.7856], ["Ir", "4c", 0.4385, 0.25, 0.7921], ["O", "4c", 0.1497, 0.25, 0.6853], ["O", "4c", 0.2302, 0.25, 0.0867], ["O", "4c", 0.2474, 0.25, 0.3605], ["O", "4c", 0.3988, 0.25, 0.9525], ["O", "4c", 0.471, 0.25, 0.6151], ["O", "8d", 0.0158, 0.0188, 0.6699], ["O", "8d", 0.1007, 0.0162, 0.8889], ["O", "8d", 0.1329, 0.5102, 0.2415]], "relaxed_in": "r²SCAN", "starting_structure": "a guess, made by putting other elements into another crystal's structure, and relaxing or resizing it with learned potentials"}, "values": {"magnetic_order": "antiferromagnetic", "kind_of_order_is_decided_in_this_method": true, "net_moment_μB_per_formula_unit": 0.0, "site_moments_μB": {"Ir1": [0.38, -0.38], "O6": [0.06, -0.06], "O7": [0.11, -0.11]}, "with_spin_orbit": {"sizes_of_spin_moments_μB": {"Ir": {"from": 0.05, "to": 0.31}}}, "without_it_on_the_same_k_points": {"sizes_of_spin_moments_μB": {"Ir": {"from": 0.02, "to": 0.39}}}, "list_of_orders": [{"order": "the ground state's order (spins opposed in all of the Ir1–Ir1 pairs at 5.79 Å, half at 6.08 Å and half at 9.45 Å)", "energy_meV_per_magnetic_atom": -11.2}, {"order": "parallel spins", "energy_meV_per_magnetic_atom": 0}, {"order": "spins opposed in none of the Ir1–Ir1 pairs at 5.79 Å, none at 6.08 Å and all at 9.45 Å", "energy_meV_per_magnetic_atom": 0.1}, {"order": "spins opposed in none of the Ir1–Ir1 pairs at 5.79 Å, all at 6.08 Å and all at 9.45 Å", "energy_meV_per_magnetic_atom": 0.3}]}, "ground_state": {"method": "r²SCAN", "program": "The DFT code, and the DFT code for spin–orbit coupling, in r²SCAN's locally collinear form", "energy_above_hull_meV_per_atom": 0}, "notes_on_the_results": {"notes": ["By their coarse meshes of k-points, the list's energies can be several meV off.", "Spins are opposed in all of the Ir1–Ir1 pairs at 5.79 Å and in half at 6.08 Å. The spins form (010) layers 2.9 Å apart, two up and two down.", "This is the lowest state found from eight collinear starts. The list's distances and energies, per magnetic atom, are from rougher runs with fewer k-points, on the structure relaxed from parallel spins. With the full k-points, and relaxed only where that promised a gain, this state lies 11.2 meV per magnetic atom below parallel spins. Relaxing this order promised next to no gain, so its structure is the one to which the parallel start relaxed. The list leaves out further states, from +0.3 up. The atoms that count as magnetic here are half of the Ir.", "Without a U, the gap in r²SCAN of a compound with moments on an open d shell can be several times too narrow.", "The two runs' gaps are 0.26 eV with the coupling and 0.22 eV without it. The gap with the coupling is given as it stands, so its difference from the ground state's own gap includes the change of PAW data. With the coupling, single spins ended up to 30° from their starting order and axis, so its changes include that.", "With spin–orbit coupling, Ir's spin density can point many ways within each atom, and r²SCAN has no unique form for that. The run with it takes the locally collinear form, which follows the spin's direction at each point. The gap and Ir's spin can depend strongly on that choice, and on the code. The projected form, which is the DFT code's default and takes only the spin along one axis, tends to give narrower gaps, and the multicollinear form wider ones. None is known to be the most accurate.", "The integral of the spin density's size, whatever its direction, is 1.24 μB per formula unit with the coupling and 1.22 without it."]}}